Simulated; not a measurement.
{"formula": "FrCm(SeO4)2", "space_group": "P-3", "property": "Bader charges", "method": {"name": "r²SCAN, with Bader's analysis of the density", "program": "our DFT code", "known_error": "In our tests on over 100 crystals, our DFT code's and VASP's mean charges of an element differed by 0.01 e in the median, and by about 0.3 e at most, in perchlorates, where our DFT code's match a calculation with all the electrons."}, "notes": ["Sites are numbered by element in the order of the structure's list, and are given only where an element's atoms differ by 0.05 e or more.", "A Bader charge is not an oxidation state: in a salt it's usually smaller, and in an alloy it also counts how the atoms share the space.", "Our own script averages the atoms' charges, and gives any maximum of the density on a bond between two like atoms of a non-metal or metalloid to those atoms.", "The values leave out spin–orbit coupling.", "The remaining notes are on the crystal's structure and ground state.", "Nearly all the compounds of Cm and Fr from which the hull is built are copies of like elements' compounds, so a missing competing phase is likelier than usual.", "The gap in r²SCAN is typically 20 to 30% too narrow, by our tests.", "With spin–orbit coupling a gap in r²SCAN is usually too narrow, so it needn't be nearer the real one than the gap without.", "r²SCAN can choose the wrong magnetic order, or give one to a crystal that really has none."], "structure": {"cell": {"a": 5.55, "c": 9.208}, "sites": [["Fr", "1a", 0, 0, 0], ["Cm", "1b", 0, 0, 0.5], ["Se", "2d", "1/3", "2/3", 0.281], ["O", "2d", "1/3", "2/3", 0.1054], ["O", "6g", 0.0841, 0.3656, 0.3444]], "relaxed_in": "r²SCAN", "starting_structure": "a guess, made by putting other elements into another crystal's structure, with its cell estimated from like compounds, by learned potentials and a fit to DFT's volumes"}, "values": {"mean_charges_e": {"Fr": 0.94, "Cm": 2.3, "Se": 3.0, "O": -1.16}, "charges_of_unlike_sites_e": {"O1": -1.1, "O2": -1.17}, "mean_basin_volumes_Å3": {"Fr": 42.4, "Cm": 18.0, "Se": 8.6, "O": 18.9}}, "ground_state": {"method": "r²SCAN", "program": "our DFT code", "energy_above_hull_meV_per_atom": 0, "magnetic_order": "antiferromagnetic"}, "notes_on_the_results": {"notes": ["The basins leave out 7% of the cell, where the density is under 0.001 electrons per bohr³."]}, "run_times": {"this_property": ["Our DFT code, r²SCAN single point with Bader charges (24 atoms, 96 k-points, spin-polarised): 56 s on 16 vCPUs (Intel Xeon)."]}}